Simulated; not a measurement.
{"formula": "Na2RaCl4", "space_group": "Cmcm", "property": "effective masses", "method": {"name": "r²SCAN+rVV10 without spin–orbit coupling or phonons, as the bare bands' conductivity masses, averaged over each edge's carriers at 300 K", "program": "The DFT code and BoltzTraP2 26.3.1"}, "notes": ["A carrier's mass is the harmonic mean over directions.", "The distance to the next band is the least at one k-point, among the states within 0.1 eV of the edge.", "Spin–orbit coupling on its heavy atoms can change the masses markedly.", "Coordinates of k are in the reciprocal axes of the conventional cell.", "The remaining notes are on the crystal's structure and ground state.", "Nearly all the compounds of Ra from which the hull is built are copies of like elements' compounds, so a missing competing phase is likelier than usual.", "The gap of a halide in r²SCAN+rVV10 is typically 25 to 35% too narrow, by our tests."], "caution": "Some of these results are doubtful; see the notes after them.", "structure": {"cell": {"a": 4.276, "b": 12.793, "c": 13.534}, "sites": [["Na", "8f", 0, 0.3693, 0.0599], ["Ra", "4c", 0, 0.1124, 0.25], ["Cl", "4a", 0, 0, 0], ["Cl", "4c", 0, 0.4326, 0.25], ["Cl", "8f", 0, 0.2717, 0.6146]], "relaxed_in": "r²SCAN+rVV10", "starting_structure": "a guess, made by putting other elements into another crystal's structure, with its cell estimated from like compounds, by learned potentials and a fit to DFT's volumes"}, "values": {"electron_mass_mₑ": 0.63, "electron_masses_by_direction_mₑ": {"along a": 0.46, "along b": 0.72, "along c": 0.82}, "electron_density_of_states_mass_mₑ": 0.85, "effective_density_of_conduction_states_at_300_K_per_cm3": 2e+19, "conduction_bottom_at": "zone-boundary point k = (0, 1, 0)", "distance_to_the_next_conduction_band_eV": 0.16, "hole_mass_mₑ": 4.0, "hole_masses_by_direction_mₑ": {"along b": 2.3, "along a": 4.8, "along c": 11}, "hole_density_of_states_mass_mₑ": 5.3, "effective_density_of_valence_states_at_300_K_per_cm3": 3.1e+20, "valence_top_at": "Γ", "distance_to_the_next_valence_band_eV": 0.0}, "ground_state": {"method": "r²SCAN+rVV10", "program": "dft", "energy_above_hull_meV_per_atom": 52, "magnetic_order": "none"}, "notes_on_the_results": {"notes": ["Two bands meet at the valence top, to within 5 meV.", "HSE06 puts the conduction bottom at Γ, so the electrons' masses may differ from these."], "on_the_method": {"known_error": "We have no test on bands as narrow as its holes', whose masses depend strongly on the functional, and whose real carriers often hop as small polarons, while in our tests the electrons' masses of 12 semiconductors were 8% off HSE06's."}}, "run_times": {"this_property": ["r²SCAN+rVV10 single point with band energies, 6 runs (14 atoms, 24 k-points): from 23 s (bands at 40 k-points) to 48 s (bands at 320 k-points) on 16 vCPUs (Intel Xeon), summing to 3.5 min.", "BoltzTraP2, band interpolation and Boltzmann transport (14 atoms, 9 bands, 438 irreducible k-points): 27 s on 4 vCPUs (AMD EPYC).", "Together these used 59 vCPU-minutes."]}}